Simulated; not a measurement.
{"capacitor": "A film of tetragonal (P4₂/nmc) HfO₂ (100), 8 cation planes thick, at the polar bulk's lattice, between Ta-ended TaN(111) electrodes", "model": "It's a periodic stack at 0 K, which starts as one domain with abrupt, coherent interfaces, though the search may move their outermost anions. One slab of the electrode joins the film's top to the next image's bottom, which shorts the capacitor. The cell's area is 78.5 Å², each plane has 6 of the film's cations, and the electrodes are strained onto it. Below, the bulk is a crystal that is held at the film's lattice in the plane, and relaxed across it. Unless a change is named, the film starts stoichiometric, with each face ending in half of a plane of O, one for each outermost cation. The face's indices are those of the fluorite's cube, and the fourfold axis lies in the plane, along the polar bulk's long axis. Polarisation is counted from the cubic fluorite's, with every O kept between its two planes of cations.", "method": "Plane-wave PAW DFT in VASP 6.6.1 at 520 eV, with 2 irreducible k-points, Gaussian smearing of 0.15 eV and no spin. For each face the learned potential PET-MAD proposed structures, from a basin-hopping search of the registry and the outermost atoms' places, at one orientation of the electrode. Where it found several low ones, they were ranked by three DFT steps each, in a film of 6 cation planes whose middle was held as in the bulk. The whole stack's atoms and its third cell vector were then relaxed in r²SCAN+rVV10, with PET-MAD proposing the steps. Every other method is a single point on that structure. A barrier is the distance from the Fermi level to the film's band edge, extrapolated to its outermost cations along the straight line of the electrostatic potential at its middle's atoms, whose slope is the field. In a polar (001) fluorite that line is fitted with a tail from each face, which falls to 31% a plane, so its field is the one that the middle would have without the faces' distortions. r²SCAN+rVV10's edges are those of a crystal that repeats the film's middle, on a Γ-centred mesh and without spin–orbit coupling. Each other method's edges are those, moved by its difference from r²SCAN+rVV10 in the bulk. r²SCAN+rVV10, PBEsol, LDA and RPBE, whose gaps are too small, are each self-consistent in the whole stack, as is TASK, whose gap is wider. The values with HSE06's edges keep r²SCAN+rVV10's potential and Fermi level in the stack. The polarisation is the Berry phase of the crystal that repeats the middle, and the displacement field adds the electrons' response to the film's field, by PBEsol's optical permittivity. A layer's offset is null where it lacks a fifth or more of the bulk's anions. A contact is a pair within 1.2 times the sum of its covalent radii, and isn't a bond where anions lie between two metals.", "known_errors": "These ideal interfaces miss our marks against measured ones, which are rough, oxidised and full of defects. Our 52 barriers with HSE06's edges are a mean of 0.6 eV (28%) off, counting three that we couldn't calculate as wholly wrong, and their changes between electrodes 0.47 eV (94%), with 71% of signs right. In GaN the Fermi level always came out too near the valence band, by up to 1.2 eV. In our own tests, HSE06 in the whole stack differed from its edges alone by a mean of 0.15 eV, and by up to 0.7 (25%). An electrode twice as thick moved two stacks' barriers by up to 0.07 eV (3%), and Quantum ESPRESSO matched VASP's PBEsol barriers to a mean of 0.01 eV (under 1%). These energies have no measured values to be checked against. Faces of nearly the same energy can have very different barriers, and the search can miss a lower one. Between HfO₂, Hf₀.₅Zr₀.₅O₂ and ZrO₂ on one electrode, beyond the usual shift between those films, 30% of the barriers differed by over 0.25 eV (14% of their mean), and the worst by 2.5 eV, which can reverse the change on switching. So such a difference may come from the face that was found, and not from the film or electrode.", "numerical_checks": "The relaxation took 14 DFT points, and left a largest force of 0.020 eV/Å. A single point with spin ended with no moment over 0.05 µB. A finer k-mesh moves PBEsol's barriers by up to 0.007 eV (0.1% of its gap), and the voltage across the film from -0.006 to -0.013 V.", "doubts": ["Some of these results are doubtful; see the notes after them."], "the_film's_bulk": {"lattice": "held at the film's in the plane", "atoms_in_its_cell": 12, "that_cell's_r²SCAN+rVV10_edges_A": [5.221, 5.012, 5.038], "angles_deg": [90.0, 90.0, 90.0], "gaps_eV": {"r²SCAN+rVV10": 5.2, "PBEsol": 4.57, "LDA": 4.48, "RPBE": 4.8, "TASK": 6.04, "HSE06": 6.28}, "the_polar_phase's_r²SCAN+rVV10_polarisation_across_the_film_uC_per_cm2": 54.8, "its_PBEsol_optical_permittivity": 5.0}, "the_electrodes": {"crystal": "rock-salt TaN", "face": "Ta-ended TaN(111)", "r²SCAN+rVV10_bulk_a_b_c_A": [4.387, 4.387, 4.387], "principal_strains_to_fit_the_film_percent": [-2.8, -3.1], "atomic_planes": 7, "atoms_in_its_first_plane": {"Ta": 10}}, "against_the_polar_film": {"about": "Both capacitors have the same atoms and the polar bulk's lattice in the plane, and each has its own lowest interfaces.", "this_film": "It stays tetragonal.", "the_polar_film": "It stays polar, with 111% of the bulk's polarisation across its middle.", "energy_over_the_polar_capacitor_meV_per_formula_unit": {"r²SCAN+rVV10": 116.0, "PBEsol": 112.0, "LDA": 108.0, "RPBE": 112.0, "the_methods_agree_in_sign": "yes", "PBEsol_on_a_finer_k-mesh": 111.0, "r²SCAN+rVV10_with_spin": 116.0}, "the_same_for_the_bulk_crystals_in_that_plane_meV_per_formula_unit": {"r²SCAN+rVV10": 90.0, "PBEsol": 83.0, "LDA": 81.0, "RPBE": 84.0}, "what_the_two_interfaces_and_the_field_add_to_that_difference_J_per_m2": {"r²SCAN+rVV10": 0.25, "PBEsol": 0.28, "LDA": 0.27, "RPBE": 0.27}}, "the_film": {"outcome": "It stays tetragonal.", "between_the_outermost_cation_planes_A": 17.47, "barriers_at_the_bottom_and_top_eV": {"HSE06's edges on r²SCAN+rVV10's line-up": {"for_electrons": [1.26, 1.25], "for_holes": [5.04, 5.05]}, "r²SCAN+rVV10": {"for_electrons": [0.88, 0.88], "for_holes": [4.33, 4.34]}, "PBEsol": {"for_electrons": [0.69, 0.69], "for_holes": [3.9, 3.9]}, "LDA": {"for_electrons": [0.63, 0.63], "for_holes": [3.87, 3.87]}, "RPBE": {"for_electrons": [0.82, 0.81], "for_holes": [4.0, 4.01]}, "TASK": {"for_electrons": [1.22, 1.2], "for_holes": [4.83, 4.86]}, "PBEsol_on_a_finer_k-mesh": {"for_electrons": [0.7, 0.69], "for_holes": [3.89, 3.9]}}, "upward_field_in_the_film_MV_per_cm": {"r²SCAN+rVV10": -0.1, "PBEsol": 0.0, "LDA": 0.0, "RPBE": -0.1, "TASK": -0.1}, "r²SCAN+rVV10_in_the_middle": {"upward_polarisation_of_its_structure_at_no_field_uC_per_cm2": 2.7, "upward_displacement_field_uC_per_cm2": 2.7, "strain_across_the_film_percent": 0.1}, "r²SCAN+rVV10_cation_planes_from_the_bottom": {"height_A": [0.0, 2.39, 4.96, 7.47, 9.99, 12.52, 15.08, 17.47], "cations'_offset_above_their_layer's_anions_A": [null, -0.02, 0.02, 0.01, 0.01, 0.02, 0.05, null], "that_offset_in_the_bulk_A": [0.0, 0.0, 0.0, 0.0, 0.0, 0.0, 0.0, 0.0], "states_at_the_Fermi_level_per_eV_and_cation": [0.25, 0.024, 0.0017, 0.00017, 0.0002, 0.0023, 0.034, 0.28], "cations'_mean_Bader_charge_e": [2.12, 2.65, 2.66, 2.66, 2.66, 2.66, 2.64, 2.08]}, "r²SCAN+rVV10_interfaces": {"bottom": {"outermost_cations_to_the_electrode's_first_plane_A": 2.66, "that_plane's_buckling_A": 0.2, "outermost_non-metals'_heights_beyond_those_cations_A": {"O": [1.24, 1.28, 1.28, 1.3, 1.48, 1.49]}, "contacts_from_the_film_to_the_electrode": [{"pair": "O–Ta", "per_nm2": 22.9, "shortest_and_mean_A": [2.07, 2.2]}, {"pair": "Hf–Ta", "per_nm2": 28.0, "shortest_and_mean_A": [2.88, 3.37]}], "the_film_is_reconstructed_here": "Its atoms under the outermost cations lie up to 0.5 Å from the bulk's sites.", "Bader_charge_of_the_electrode's_nearer_half_e_per_nm2": 4.54, "outermost_non-metals'_mean_Bader_charges_e": {"O": -1.35}, "search": "PET-MAD relaxed 192 structures, and DFT tried 2. In J/m² over the chosen one they had 0.00, 0.01 in r²SCAN+rVV10, roughly, and 0.00, 0.25 on PET-MAD."}, "top": {"outermost_cations_to_the_electrode's_first_plane_A": 2.67, "that_plane's_buckling_A": 0.21, "outermost_non-metals'_heights_beyond_those_cations_A": {"O": [1.27, 1.28, 1.28, 1.33, 1.45, 1.47]}, "contacts_from_the_film_to_the_electrode": [{"pair": "O–Ta", "per_nm2": 22.9, "shortest_and_mean_A": [2.09, 2.21]}, {"pair": "Hf–Ta", "per_nm2": 30.6, "shortest_and_mean_A": [2.86, 3.43]}], "the_film_is_reconstructed_here": "Its atoms under the outermost cations lie up to 0.6 Å from the bulk's sites.", "Bader_charge_of_the_electrode's_nearer_half_e_per_nm2": 4.67, "outermost_non-metals'_mean_Bader_charges_e": {"O": -1.34}, "search": "PET-MAD relaxed 192 structures, and DFT tried 4. In J/m² over the chosen one they had 0.07, 0.04, 0.00, 0.19 in r²SCAN+rVV10, roughly, and -0.04, -0.01, 0.00, 0.16 on PET-MAD."}}, "r²SCAN+rVV10_structure": {"formula": "O96Hf48Ta40N30", "cell_A": [[5.221, 0.0, 0.0], [0.0, 15.035, 0.0], [2.543, -4.413, 31.119]], "only_these_atoms_are_printed": "those from 0.7 Å inside the outermost cations' planes to 3.7 Å outside", "atoms_x_y_z_A": "Ta 3.50 5.29 -2.75; Ta 3.44 11.27 -2.72; Ta 3.54 8.25 -2.72; Ta 3.57 2.33 -2.72; Ta 0.83 9.74 -2.69; Ta 0.95 3.78 -2.69; Ta 0.90 6.84 -2.64; Ta 0.83 12.81 -2.57; Ta 0.88 0.83 -2.57; Ta 3.50 14.32 -2.55; O 4.40 3.88 -1.49; O 4.29 9.84 -1.48; O 4.34 12.63 -1.30; O 4.34 6.65 -1.28; O 1.64 11.16 -1.28; O 1.67 5.40 -1.24; Hf 2.60 12.66 -0.09; Hf 2.26 2.14 -0.06; Hf 2.61 7.37 -0.06; Hf 5.07 14.97 -0.04; Hf 5.05 5.05 0.05; Hf 0.25 9.92 0.19; Hf 5.10 7.48 17.24; Hf 2.51 4.81 17.25; Hf 3.00 14.78 17.50; Hf 0.42 12.57 17.53; Hf 0.17 2.27 17.63; Hf 2.79 10.07 17.68; O 3.66 8.31 18.74; O 3.58 2.65 18.75; O 1.05 4.02 18.75; O 0.97 9.67 18.80; O 3.55 5.44 18.92; O 0.94 6.91 18.95; Ta 4.38 0.92 20.05; Ta 4.36 12.92 20.07; Ta 1.74 14.41 20.08; Ta 1.73 11.40 20.09; Ta 1.84 2.42 20.10; Ta 4.45 9.91 20.11; Ta 4.45 3.95 20.18; Ta 1.81 8.38 20.22; Ta 4.42 6.90 20.24; Ta 1.80 5.43 20.25"}}, "notes_on_the_results": {"doubts": ["In this stack, the bottom electrode's plane 1, counted from the film, slid over the next by 1.7 Å, out of its crystal's stacking.", "In this stack, the top electrode's plane 1, counted from the film, slid over the next by 1.7 Å, out of its crystal's stacking.", "In the capacitor that it's compared with, the bottom electrode's plane 2, counted from the film, rearranged, with atoms 0.8 Å (rms) from its crystal's sites.", "In the capacitor that it's compared with, the top electrode's plane 1, counted from the film, slid over the next by 1.7 Å, out of its crystal's stacking."]}, "run_times": ["r²SCAN+rVV10 relaxation of the film's bulk crystal in VASP, 2 runs (12 atoms): 265 to 678 s each on 32 vCPUs (AMD EPYC).", "r²SCAN+rVV10, PBEsol, LDA, RPBE, TASK band edges of the film's bulk crystal in VASP, 2 runs (12 atoms): 100 to 105 s each on 32 vCPUs (AMD EPYC).", "HSE06 band edges of the film's bulk crystal in VASP, 2 runs (12 atoms): 1,671 to 2,167 s each on 32 vCPUs (AMD EPYC).", "r²SCAN+rVV10 Berry phases and PBEsol optical permittivity of the film's bulk crystal in VASP (12 atoms): 1,045 s on 32 vCPUs (AMD EPYC).", "r²SCAN+rVV10 relaxation of an electrode's bulk crystal in VASP (8 atoms): 528 s on 16 vCPUs (AMD EPYC).", "search for an interface's structure with the learned potential PET-MAD, 4 runs (142 atoms): 573 to 949 s each on 32 vCPUs (AMD EPYC, Intel Xeon).", "first relaxation of a capacitor with the learned potential PET-MAD, 14 runs (178 to 214 atoms): 24 to 40 s each on 8 vCPUs (AMD EPYC, Intel Xeon).", "r²SCAN+rVV10 relaxation of a capacitor in VASP, with steps from PET-MAD, 16 runs (178 to 214 atoms): 1,902 to 8,545 s each on 32 vCPUs (AMD EPYC, Intel Xeon).", "r²SCAN+rVV10 single point of a capacitor in VASP, with Bader charges by critic2, 2 runs (214 atoms): 1,178 to 1,519 s each on 32 vCPUs (AMD EPYC).", "PBEsol, LDA, RPBE single points of a capacitor in VASP, 2 runs (214 atoms): 1,430 to 2,129 s each on 32 vCPUs (AMD EPYC, Intel Xeon).", "PBEsol single point of a capacitor in VASP, 2 runs (214 atoms): 1,616 to 1,935 s each on 32 vCPUs (AMD EPYC, Intel Xeon).", "r²SCAN+rVV10 single point of a capacitor with spin in VASP, 2 runs (214 atoms): 3,277 to 4,864 s each on 32 vCPUs (AMD EPYC, Intel Xeon).", "TASK single point of a capacitor in VASP, 2 runs (214 atoms): 1,223 to 1,664 s each on 32 vCPUs (AMD EPYC, Intel Xeon).", "r²SCAN+rVV10 band edges and Berry phase of a crystal that repeats the film's middle in VASP, 2 runs (12 atoms): 81 to 113 s each on 32 vCPUs (AMD EPYC)."]}